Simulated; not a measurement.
{"series": "Adsorption of compounds of Ru on α-cristobalite SiO₂(101) with 2.4 OSiMe₃ and 2.4 OH per nm², beyond DFT", "what_changes": "the ligands", "about": "These values are gathered from the members' own records, and the series may have further members that aren't given here. A pair of members is compared in the methods that have both. The methods disagree on it if two put it in opposite orders, each by more than any stated margin, and it's otherwise too close to tell if one is within that margin. Signs are counted likewise. A percentage is null where the mean size is within the margin. Agreement between methods doesn't show that they're right.", "quantities": [{"quantity": "adsorption energy, in eV", "methods_and_checks": ["Plane-wave PAW DFT, with one adsorbate in a periodic slab's cell. A learned potential proposed the poses, r²SCAN+rVV10 relaxed the best, and the other functionals took its lowest structure, which they relaxed again on metals and left as it was elsewhere, so another form may be lower in them. Each value is for the lowest structure found in which the adsorbate stays whole, counted from the clean slab and the free adsorbate, and is negative for binding. A member that reacted in every start, or in effect in its lowest structure, is missing. Reactions weren't searched for and no barrier was calculated, so a member with no remark on a lower product may be only metastable too. Members can also differ in their cell, as each one's coverage shows, and unlike surfaces in their slab's thickness and in how fully they're ended. The methods beyond DFT are single points on r²SCAN+rVV10's structures. The RPA takes the whole slab and PBEsol's orbitals, and rSE adds renormalised single excitations. A CCSD(T)-corrected value is RPA+rSE's on the slab, or failing that r²SCAN+rVV10's, plus CCSD(T)'s difference from it on a capped cluster."], "members": [{"member": "RuO4", "note": "0.6 per nm²; hydrogen-bonded, reaching below the outermost atoms; the search also met a lower product of a reaction, at -2.40 eV in r²SCAN+rVV10; in r²SCAN+rVV10 its class is unchecked against measurements; in CCSD(T) its class is unchecked against measurements", "CCSD(T)-corrected": -0.6, "RPA+rSE": -0.57, "RPA": -0.37, "r²SCAN+rVV10": -0.61, "rev-vdW-DF2": -0.42, "RPBE-D3": -0.51, "HSE06-D3": -0.61, "ωB97M-V": -0.56}, {"member": "RuCp2", "note": "0.6 per nm²; no bond to the surface; in r²SCAN+rVV10 its class is unchecked against measurements; in CCSD(T) its class is unchecked against measurements", "CCSD(T)-corrected": -0.47, "RPA+rSE": -0.48, "RPA": -0.38, "r²SCAN+rVV10": -0.49, "rev-vdW-DF2": -0.43, "RPBE-D3": -0.51, "HSE06-D3": -0.54, "ωB97M-V": -0.57}], "agreement": {"margin": 0.05, "all methods": {"on_each_member's_sign": {"agree": 2, "disagree": 0}, "on_each_pair's_order": {"agree": 0, "disagree": 0, "too_close_to_tell": 1}}, "RPA+rSE against CCSD(T)-corrected": {"on_each_member's_sign": {"agree": 2, "disagree": 0}, "on_each_pair's_order": {"agree": 1, "disagree": 0}, "mean_difference": 0.01, "mean_absolute_difference_as_percent_of_the_mean_size": 3.7, "mean_absolute_difference_in_changes_between_members_as_percent_of_their_mean_size": 30.8}, "RPA against CCSD(T)-corrected": {"on_each_member's_sign": {"agree": 2, "disagree": 0}, "on_each_pair's_order": {"agree": 0, "disagree": 0, "too_close_to_tell": 1}, "mean_difference": 0.16, "mean_absolute_difference_as_percent_of_the_mean_size": 29.9, "mean_absolute_difference_in_changes_between_members_as_percent_of_their_mean_size": 107.7}, "r²SCAN+rVV10 against CCSD(T)-corrected": {"on_each_member's_sign": {"agree": 2, "disagree": 0}, "on_each_pair's_order": {"agree": 1, "disagree": 0}, "mean_difference": -0.015, "mean_absolute_difference_as_percent_of_the_mean_size": 2.8, "mean_absolute_difference_in_changes_between_members_as_percent_of_their_mean_size": 7.7}, "rev-vdW-DF2 against CCSD(T)-corrected": {"on_each_member's_sign": {"agree": 2, "disagree": 0}, "on_each_pair's_order": {"agree": 0, "disagree": 0, "too_close_to_tell": 1}, "mean_difference": 0.11, "mean_absolute_difference_as_percent_of_the_mean_size": 20.6, "mean_absolute_difference_in_changes_between_members_as_percent_of_their_mean_size": 107.7}, "RPBE-D3 against CCSD(T)-corrected": {"on_each_member's_sign": {"agree": 2, "disagree": 0}, "on_each_pair's_order": {"agree": 0, "disagree": 0, "too_close_to_tell": 1}, "mean_difference": 0.025, "mean_absolute_difference_as_percent_of_the_mean_size": 12.1, "mean_absolute_difference_in_changes_between_members_as_percent_of_their_mean_size": 100.0}, "HSE06-D3 against CCSD(T)-corrected": {"on_each_member's_sign": {"agree": 2, "disagree": 0}, "on_each_pair's_order": {"agree": 1, "disagree": 0}, "mean_difference": -0.04, "mean_absolute_difference_as_percent_of_the_mean_size": 7.5, "mean_absolute_difference_in_changes_between_members_as_percent_of_their_mean_size": 46.2}, "ωB97M-V against CCSD(T)-corrected": {"on_each_member's_sign": {"agree": 2, "disagree": 0}, "on_each_pair's_order": {"agree": 0, "disagree": 0, "too_close_to_tell": 1}, "mean_difference": -0.03, "mean_absolute_difference_as_percent_of_the_mean_size": 13.1, "mean_absolute_difference_in_changes_between_members_as_percent_of_their_mean_size": 107.7}}}]}